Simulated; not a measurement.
{"reaction": "Ta(N(CH3)2)5 + OH → Ta(CH3NCH2)(N(CH3)2)4 + H2O", "what": "Abstraction in the gas: OH takes H from C.", "about": "One reaction of two uncharged molecules in the gas. The first is a precursor for atomic layer or chemical vapour deposition, a fragment of one or the product of its earlier exchanges, and the other a co-reactant, etchant, by-product or radical that it may meet. Such reactions run where doses overlap, and are only analogues of those on a surface. The reaction was listed by rule, so the same pair may react faster in another way, and its molecules may never have been made. Each is taken as a monomer, though some, such as BH3 and many of Al's, dimerise. Formulas show which atoms are joined, and no multiple bonds.", "method": {"program": "PySCF 2.15.1, in Gaussian basis sets with density fitting. Elements beyond Kr have scalar-relativistic core potentials, and lighter ones no relativity.", "search": "The learned potential OrbMol-v2 searched each molecule's shapes, conformers and spins. It sought the path from random guesses with the bonds half made, and by drawing the free molecules together, and followed each saddle down on both sides. Isomers of one complex are taken to interconvert freely.", "structures": "The lowest few forms of each molecule and the lowest path's saddles were relaxed in ωB97X-D3(BJ), in def2-TZVP with def2-SVP on C and H. So were that path's intermediates, and the reactants' complex and the deepest one where the potential binds them by over 34 kJ/mol, in one whole spin. That functional also gave the harmonic vibrations (by finite differences), the dipoles, the Mayer bond orders and the Hirshfeld charges, whose free atoms are spherical, spin-restricted Hartree–Fock ones.", "energies": "Single points on those structures in def2-TZVPD, with no counterpoise correction. ωB97M-V is the main method, and each molecule has the spin that is lowest in it. Open shells are unrestricted, and so is a singlet saddle, pair's complex or molecule with a partly filled d shell, where ωB97X-D3(BJ) finds that lower. Those states were tested for stability only in that functional, from which the others start. The d⁰ molecules of Cr, Ru and Os were tested too, unless a doubt says otherwise, but are taken as open shells only where all four functionals prefer that by 8 kJ/mol or more, since exact exchange favours it. Other singlet molecules are restricted and untested. r²SCAN has no exact exchange, and usually puts barriers too low. Spin–orbit coupling is left out, but for the levels of free O, OH and halogen atoms, which are from separate first-order PBE0 runs in our DFT code.", "thermal_terms": "Ideal gases at 1 bar, of rigid rotors with unscaled harmonic vibrations, each in one conformer. The entropy of modes under about 100 cm⁻¹ is damped by Grimme's formula. All the methods share these terms.", "rates": "Transition-state theory from the free reactants over each saddle, with Eckart's tunnelling. That is in series with their meeting, as hard spheres 5 Å across, and with the products' parting, by detailed balance with such a meeting (or for a single product, with its falling apart at kT/h). They're forward rates, in the limit of high pressure, with any complex in a steady state. An error of 10 kJ/mol changes one eightfold at 300 °C. The shared entropies' error can be tenfold too, and isn't in the spread."}, "known_errors": ["Against measurements on small molecules, ωB97M-V missed three of our five marks. Its reaction enthalpies are off by 7 kJ/mol on average (8%) in 27 cases with no transition metal, which passed, and by 20 (24%) in 14 with one, which missed. Its 16 rates of abstraction are off threefold on average, which passed. Its 12 other rates are off twentyfold, and their changes between like cases by 106%, which missed. The worst are its only two of transition metals: Ti(NMe2)4 with NH3 is ten million times too slow, for no known reason, and Fe(CO)4 with H2, which changes spin, 20,000 times too fast. Its 20 activation energies are off by 7 kJ/mol (42%), which missed. In that order CCSD(T), which lacks that Ti case, is off by 6%, 16%, elevenfold, eightfold and 21%. Four more cases have no calculated rate. Nearly all the rates are of silanes and germanes, and none is of Mo, W, Ru, Rh or Ir, nor of an exchange between centres, a silylation, an addition to an oxo or a transfer of O.", "In 47 random cases with a rate, most of them small, a separate search from other random starts gave one over ten times higher in 1 (2%), by 300,000 times, and over ten times lower in 2.", "DFT refines only the potential's lowest saddle for a stage, unless that fails. "], "molecules": {"Ta(N(CH3)2)5": {"spin": "singlet", "reacting_bonds": ["C–H 1.11 Å, order 0.95"], "charges_e": ["Ta +0.73", "C -0.07"], "dipole_D": 0.64, "symmetry_number": 2}, "OH": {"spin": "doublet", "dipole_D": 1.75, "symmetry_number": 1}, "Ta(CH3NCH2)(N(CH3)2)4": {"spin": "doublet", "charges_e": ["Ta +0.73"], "dipole_D": 1.59, "symmetry_number": 1}, "H2O": {"spin": "singlet", "reacting_bonds": ["O–H 0.96 Å, order 1.00"], "dipole_D": 2.05, "symmetry_number": 2}}, "reaction_enthalpy_at_298_K_kJ_mol": {"ωB97M-V": -124.8, "PW6B95-D3(BJ)": -130.3, "PBE0-D3(BJ)": -128.5, "r²SCAN-D4": -133.9, "range": "9.1 kJ/mol, 7% of their mean size", "signs": "agree"}, "of_which_zero_point_kJ_mol": -3.3, "reaction_entropy_at_298_K_J_mol_K": 20.7, "ωB97M-V_reaction_free_energy_at_1_bar_kJ_mol": {"100 °C": -132.5, "200 °C": -134.7, "300 °C": -137.1, "400 °C": -139.4}, "paths": [{"whole_spin": "doublet", "tries": 88, "path": "The lowest found. A lower one may exist.", "stages": [{"no_barrier": "On the potential the free reactants can fall together into the products' complex with no barrier. ωB97X-D3(BJ) single points at 16 places on that approach, from +8 to -132 kJ/mol over those molecules in their lowest spins, show none over 4 kJ/mol, though one between two of them wouldn't show, and that functional and basis tend to bind more than ωB97M-V does."}], "lowest_complexes_found": [{"what": "the reactants' complex", "enthalpy_over_the_free_reactants_at_298_K_kJ_mol": {"ωB97M-V": -215.8, "PW6B95-D3(BJ)": -223.5, "PBE0-D3(BJ)": -215.0, "r²SCAN-D4": -240.2, "range": "25.2 kJ/mol, 11% of their mean size", "signs": "agree"}, "entropy_at_298_K_J_mol_K": -144.8, "parting": ["C–H 1.10 Å, order 0.94"], "forming": ["O–H 2.24 Å, order 0.00"], "other_bonds_between_the_two": ["Ta–O 2.00 Å, order 1.09"], "charge_on_the_first_reactants_atoms_e": 0.2, "spin_on_them": 1.0}]}], "rates": {"no_saddle": "The methods enter only by the reaction's free energy, so their agreement says nothing of the rate's error.", "°C": [100, 200, 300, 400], "log10_rate_constant_cm3_per_molecule_and_s": {"hard spheres": [-9.3, -9.2, -9.2, -9.1]}, "ωB97M-V_log10_chance_per_collision": [0.0, 0.0, 0.0, 0.0], "ωB97M-V_limited_at_300_°C_by": "the reactants' meeting, so this is only a ceiling, and the need to line up can make the real rate far lower"}, "run_times": ["search over shapes, conformers and spins, with the learned potential OrbMol-v2, 2 runs (45 to 46 atoms): 223 to 239 s each on 16 vCPUs (Intel Xeon).", "ωB97X-D3(BJ) relaxations and vibrations, and single points in four functionals, in PySCF, 2 runs (45 to 46 atoms): 8,512 to 15,169 s each on 32 vCPUs (AMD EPYC).", "search over shapes, conformers and spins, with the learned potential OrbMol-v2, 2 runs (2 to 3 atoms): 9 to 13 s each on 4 vCPUs (Intel Xeon).", "ωB97X-D3(BJ) relaxations and vibrations, and single points in four functionals, in PySCF, 2 runs (2 to 3 atoms): 7 to 18 s each on 4 vCPUs (AMD EPYC).", "search for a reaction's path, with the learned potential OrbMol-v2 (48 atoms): 4,664 s on 16 vCPUs (AMD EPYC).", "ωB97X-D3(BJ) single points along a path, in PySCF (48 atoms): 4,708 s on 32 vCPUs (Intel Xeon).", "ωB97X-D3(BJ) relaxation of a complex, its vibrations, and single points in four functionals, in PySCF (48 atoms): 23,700 s on 32 vCPUs (Intel Xeon)."]}